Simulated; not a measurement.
{"material": "Pnnm RuAs₂(010) on F-43m BAs(110)", "family": "junctions of semiconductors and insulators", "design": {"substrate": "BAs", "film": "RuAs2", "fit": 1}, "method": "One abrupt interface between two stoichiometric slabs in vacuum, at 0 K, with the film strained to the substrate. Indices are on the axes of each space group's standard setting. Each crystal was relaxed beforehand in r²SCAN+rVV10 in VASP. The learned potential PET-MAD ranked its faces and endings, and with D3 chose the arrangement, and but for magnetic metals and some other magnets set the film's thinning and inner displacements and each slab's far face, which DFT holds as they are. r²SCAN+rVV10 in our DFT code (PAW, 480 eV, dipole correction) relaxed up to 6 Å on each side of the interface, and the same atoms of each slab alone, for up to three pairs of endings. The values are those of the pair with the highest work of separation less the cost of its two cuts, which is the potential's less what the bare slabs gain in DFT. Band edges are those of the unstrained bulk crystals in HSE06, plus any spin–orbit shift from r²SCAN in VASP, lined up by the atoms' potentials in each slab's middle, and followed to the interface along any field there.", "check_against_measurements": {"summary": "The valence offsets were compared with published measurements on 103 pairs, whatever face was measured, and the conduction offsets on 40, many of them derived from measured gaps. They were 0.91 and 0.93 eV off (root mean square). Half of the valence offsets were within 0.38 eV, but 19 missed by over 1 eV, and the worst by 3.9 eV. Sorted afterwards, those with a face that is said to be made neutral by a partly filled plane, or with a warning of a field, did no better than predicting no change, and those with a gap of over 6 eV were about 1.2 eV off. The work and the dipole are unchecked. About a fifth of the library was added after this comparison: most of its magnets, ordered alloys and semimetals, every crystal of over 24 atoms, and those with Pr, Nd or a noble gas.", "properties": {"valence offset": {"bar": "missed, with a mean error in a change of 0.92 eV, against a bar of 0.35 and 1.76 for predicting no change", "least_change_taken_as_resolved": "0.95 eV"}, "conduction offset": {"bar": "missed, with a mean error in a change of 0.70 eV, against a bar of 0.35 and 1.42 for predicting no change", "least_change_taken_as_resolved": "0.95 eV"}}}, "known_limit": "Our DFT code often warns that a k-mesh, which is shifted off Γ, lacks the crystal's symmetry. For 107 bulk crystals with that warning, the HSE06 gaps were within 0.1 eV of VASP's. Its effect on the slabs is untested.", "warnings": ["Nothing tests how far the two crystals would react in time, or whether this interface could be grown. Other faces, endings or oxygen contents can give very different values."], "substrate": {"formula": "BAs", "space_group": "F-43m", "lattice_lengths_A": [4.78, 4.78, 4.78], "face": "(110)", "cells_in_the_ending": 1, "outer_planes_before_relaxing": "BAs, BAs at 1.7 Å", "on_the_relaxed_bare_face": "each element's outermost atom lies at a depth of 0.0 Å for As and 0.5 Å for B", "hse06_gap_eV": 1.75, "r2scan_rvv10_gap_without_spin_orbit_coupling_eV": 1.34, "spin_orbit_coupling_included": true, "bare_ionisation_energy_eV": 5.45, "bare_electron_affinity_eV": 3.69}, "film": {"formula": "RuAs2", "space_group": "Pnnm", "lattice_lengths_A": [5.427, 6.193, 2.992], "face": "(010)", "cells_in_the_ending": 1, "outer_planes_before_relaxing": "As, Ru at 0.8 Å, As at 1.7 Å", "on_the_relaxed_bare_face": "each element's outermost atom lies at a depth of 0.0 Å for As and 1.0 Å for Ru", "note": "The lattice lengths are the unstrained crystal's, and the bare levels the strained film's.", "hse06_gap_eV": 1.0, "r2scan_rvv10_gap_without_spin_orbit_coupling_eV": 0.62, "spin_orbit_coupling_included": true, "bare_ionisation_energy_eV": 5.87, "bare_electron_affinity_eV": 4.87}, "fit": "5 cells of RuAs₂(010) on 5 of BAs(110), with [10-2] along [1-11], in 80.8 Å² and 260 atoms; the film is strained by +2.9% and −3.3% in the plane and +0.0% along its normal", "values": {"valence_offset_eV": -0.47, "conduction_offset_eV": -1.23, "work_of_separation_J_per_m2": 1.2, "shortest_distance_across_A": 2.07, "interface_dipole_eV": -0.05, "alignment": "staggered (type II), with the lower conduction edge in RuAs₂ and the higher valence edge in BAs"}, "standard_errors": {}, "definitions": {"valence_offset_eV": "The film's valence edge less the substrate's.", "conduction_offset_eV": "The film's conduction edge less the substrate's.", "work_of_separation_J_per_m2": "The energy to part the interface into two relaxed slabs, with the film still strained.", "shortest_distance_across_A": "The shortest distance between an atom of the substrate and one of the film.", "interface_dipole_eV": "How far joining raises the film's levels against the substrate's, from where a common vacuum level puts them."}, "search": ["the learned potential PET-MAD, with D3's dispersion, relaxed 32 placings, and has a work of separation of 1.46 J/m² for this one", "BAs ends, before relaxing and in one cell of its face, in BAs, BAs at 1.7 Å", "RuAs₂ ends, before relaxing and in one cell of its face, in As, Ru at 0.8 Å, As at 1.7 Å"], "other_endings": [], "bonding": "shortest distance across 2.07 Å (As–B, the film's atom first); contacts within 1.17 times their covalent radii and 0.7 Å of both atoms' shortest: As–B 3.7 per nm² at 2.07–2.14 Å, Ru–B 1.2 per nm² at 2.35 Å, As–As 3.7 per nm² at 2.44–2.64 Å, Ru–As 3.7 per nm² at 2.61–2.76 Å", "structure": {"cell_A": [[-6.761, 4.78, 0.0], [-3.38, -9.561, 0.0], [0.0, 0.0, 60.48]], "symbols": "B As B As B As B As B As B As B As B As B As B As B As B As B As B As B As B As B As B As B As B As B As B As B As B As B As B As B As B As B As B As B As B As B As B As B As B As B As B As B As B As B As B As B As B As B As B As B As B As B As B As B As B As B As B As B As B As B As B As B As B As B As B As B As B As B As B As B As B As B As B As As Ru As As Ru As As Ru As As Ru As As Ru As As Ru As As Ru As As Ru As As Ru As As Ru As As Ru As As Ru As As Ru As As Ru As As Ru As As Ru As As Ru As As Ru As As Ru As As Ru As As Ru As As Ru As As Ru As As Ru As As Ru As As Ru As As Ru As As Ru As As Ru As As Ru As As Ru As As Ru As As Ru As As Ru As As Ru As As Ru As As Ru As As Ru As As Ru As As Ru As", "substrate_atoms": 140, "positions_from_the_learned_potential_A": [[-5.07, -2.66, 7.19], [-6.76, -3.66, 6.66], [-6.76, -0.0, 8.48], [-5.07, -1.17, 8.5], [-5.07, -2.4, 10.2], [-6.76, -3.59, 10.19], [-6.76, -4.78, 11.88], [-5.07, -1.2, 11.88], [-5.07, -2.39, 13.57], [-6.76, -3.59, 13.57], [-6.76, -4.78, 15.26], [-5.07, -1.2, 15.26], [-5.07, -2.39, 16.95], [-6.76, -3.59, 16.95], [-6.76, -0.0, 18.64], [-5.07, -1.2, 18.64], [-5.07, -2.39, 20.33], [-6.76, -3.59, 20.33], [-6.76, -4.78, 22.02], [-5.07, -1.2, 22.02], [-5.07, -2.39, 23.71], [-6.76, -3.59, 23.71], [-6.78, -4.81, 25.36], [-5.08, -1.16, 25.37], [-5.1, -2.42, 26.96], [-6.81, -3.51, 26.99], [-6.72, -4.94, 28.33], [-5.24, -1.42, 28.7], [-5.07, 2.12, 7.19], [-6.76, 1.12, 6.66], [-6.76, 4.78, 8.48], [-8.45, -5.95, 8.5], [-5.07, 2.38, 10.2], [-6.76, 1.19, 10.19], [-6.76, -0.0, 11.88], [-5.07, 3.59, 11.88], [-5.07, 2.39, 13.57], [-6.76, 1.2, 13.57], [-6.76, -0.0, 15.26], [-5.07, 3.59, 15.26], [-5.07, 2.39, 16.95], [-6.76, 1.2, 16.95], [-6.76, 4.78, 18.64], [-5.07, 3.59, 18.64], [-5.07, 2.39, 20.33], [-6.76, 1.2, 20.33], [-6.76, -0.0, 22.02], [-5.07, 3.59, 22.02], [-5.07, 2.39, 23.71], [-6.76, 1.2, 23.71], [-6.77, 0.01, 25.42], [-5.08, 3.55, 25.37], [-5.05, 2.23, 26.99], [-6.78, 1.14, 27.18], [-6.74, -0.01, 29.0], [-8.37, -6.03, 28.48], [-1.69, -2.66, 7.19], [-3.38, -3.66, 6.66], [-3.38, -0.0, 8.48], [-1.69, -1.17, 8.5], [-1.69, -2.4, 10.2], [-3.38, -3.59, 10.19], [-3.38, -4.78, 11.88], [-1.69, -1.2, 11.88], [-1.69, -2.39, 13.57], [-3.38, -3.59, 13.57], [-3.38, -4.78, 15.26], [-1.69, -1.2, 15.26], [-1.69, -2.39, 16.95], [-3.38, -3.59, 16.95], [-3.38, -0.0, 18.64], [-1.69, -1.2, 18.64], [-1.69, -2.39, 20.33], [-3.38, -3.59, 20.33], [-3.38, -4.78, 22.02], [-1.69, -1.2, 22.02], [-1.69, -2.39, 23.71], [-3.38, -3.59, 23.71], [-3.39, -4.77, 25.38], [-1.65, -1.19, 25.42], [-1.63, -2.36, 27.14], [-3.36, -3.48, 26.97], [-3.4, -4.58, 28.6], [-1.55, -1.24, 28.94], [-5.07, -7.44, 7.19], [-3.38, 1.12, 6.66], [-6.76, -4.79, 8.48], [-5.07, -5.95, 8.5], [-5.07, -7.18, 10.2], [-3.38, 1.19, 10.19], [-3.38, -0.0, 11.88], [-5.07, -5.98, 11.88], [-5.07, -7.17, 13.57], [-3.38, 1.2, 13.57], [-3.38, -0.0, 15.26], [-5.07, -5.98, 15.26], [-5.07, -7.17, 16.95], [-3.38, 1.2, 16.95], [-6.76, -4.78, 18.64], [-5.07, -5.98, 18.64], [-5.07, -7.17, 20.33], [-3.38, 1.2, 20.33], [-3.38, -0.0, 22.02], [-5.07, -5.98, 22.02], [-5.07, -7.17, 23.71], [-3.38, 1.2, 23.71], [-3.35, -0.02, 25.42], [-5.08, -5.99, 25.43], [-5.08, -7.21, 27.16], [-3.36, 1.09, 27.19], [-3.43, -0.28, 28.81], [-5.05, -5.84, 28.8], [-8.45, -2.66, 7.19], [-3.38, -8.44, 6.66], [-3.38, -4.79, 8.48], [-8.45, -1.17, 8.5], [-8.45, -2.4, 10.2], [-3.38, -8.37, 10.19], [0.0, 0.0, 11.88], [-8.45, -1.2, 11.88], [-8.45, -2.39, 13.57], [-3.38, -8.37, 13.57], [0.0, 0.0, 15.26], [-8.45, -1.2, 15.26], [-8.45, -2.39, 16.95], [-3.38, -8.37, 16.95], [-3.38, -4.78, 18.64], [-8.45, -1.2, 18.64], [-8.45, -2.39, 20.33], [-3.38, -8.37, 20.33], [0.0, 0.0, 22.02], [-8.45, -1.2, 22.02], [-8.45, -2.39, 23.71], [-3.38, -8.37, 23.71], [-10.13, -4.78, 25.39], [-8.46, -1.16, 25.37], [-8.5, -2.33, 27.06], [-3.36, -8.33, 27.07], [-10.0, -4.81, 28.63], [-8.53, -1.03, 28.7], [-5.97, -5.3, 53.82], [-8.01, -4.25, 52.87], [-6.13, 3.53, 52.16], [-7.16, -4.13, 50.68], [-7.07, 3.39, 49.88], [-9.04, -4.39, 49.05], [-5.97, -5.35, 47.63], [-8.1, -4.25, 46.8], [-6.16, 3.53, 45.97], [-7.17, -4.12, 44.52], [-7.08, 3.4, 43.7], [-9.02, -4.4, 42.87], [-5.97, -5.35, 41.43], [-8.1, -4.25, 40.6], [-6.16, 3.53, 39.78], [-7.17, -4.12, 38.33], [-7.08, 3.4, 37.51], [-9.02, -4.4, 36.68], [-5.99, -5.34, 35.24], [-8.08, -4.25, 34.36], [-6.2, 3.53, 33.61], [-7.02, -4.07, 32.07], [-7.2, 3.39, 31.42], [-9.26, -4.26, 30.52], [-5.3, -8.17, 53.82], [-3.96, 2.44, 52.87], [-5.45, 0.66, 52.16], [-6.49, -7.0, 50.68], [-6.4, 0.52, 49.88], [-4.98, 2.3, 49.05], [-1.92, 1.34, 47.63], [-4.04, 2.44, 46.8], [-5.48, 0.66, 45.97], [-6.5, -6.99, 44.52], [-6.4, 0.53, 43.7], [-4.96, 2.29, 42.87], [-1.92, 1.34, 41.43], [-4.04, 2.44, 40.6], [-5.48, 0.66, 39.78], [-6.5, -6.99, 38.33], [-6.4, 0.53, 37.51], [-4.96, 2.29, 36.68], [-1.97, 1.36, 35.29], [-4.07, 2.45, 34.41], [-5.5, 0.67, 33.6], [-6.51, -6.94, 32.2], [-6.34, 0.53, 31.23], [-5.1, 2.49, 30.67], [-6.65, -2.43, 53.82], [-8.69, -1.38, 52.87], [-3.42, -7.94, 52.16], [-7.84, -1.26, 50.68], [-4.37, -8.08, 49.88], [-2.95, -6.3, 49.05], [-6.65, -2.48, 47.63], [-8.77, -1.38, 46.8], [-3.45, -7.94, 45.97], [-7.85, -1.25, 44.52], [-4.38, -8.08, 43.7], [-2.93, -6.31, 42.87], [-6.65, -2.48, 41.43], [-8.77, -1.38, 40.6], [-3.45, -7.94, 39.78], [-7.85, -1.25, 38.33], [-4.38, -8.08, 37.51], [-2.93, -6.31, 36.68], [-6.63, -2.49, 35.22], [-8.72, -1.4, 34.43], [-3.47, -7.94, 33.68], [-7.62, -1.28, 32.23], [-4.43, -8.04, 31.53], [-2.78, -6.43, 30.84], [-7.32, 0.43, 53.82], [-2.61, -3.3, 52.87], [-4.1, -5.07, 52.16], [-1.75, -3.18, 50.68], [-5.04, -5.21, 49.88], [-3.63, -3.43, 49.05], [-7.33, 0.39, 47.63], [-2.69, -3.3, 46.8], [-4.13, -5.08, 45.97], [-1.77, -3.16, 44.52], [-5.05, -5.21, 43.7], [-3.61, -3.44, 42.87], [-7.33, 0.39, 41.43], [-2.69, -3.3, 40.6], [-4.13, -5.08, 39.78], [-1.77, -3.16, 38.33], [-5.05, -5.21, 37.51], [-3.61, -3.44, 36.68], [-7.34, 0.4, 35.25], [-2.68, -3.32, 34.39], [-4.14, -5.08, 33.61], [-1.74, -3.28, 32.09], [-4.96, -5.32, 31.37], [-3.55, -3.55, 30.43], [-1.24, -1.48, 53.82], [-3.28, -0.43, 52.87], [-4.77, -2.21, 52.16], [-2.43, -0.31, 50.68], [-5.72, -2.34, 49.88], [-4.3, -0.56, 49.05], [-1.24, -1.53, 47.63], [-3.36, -0.43, 46.8], [-4.8, -2.21, 45.97], [-2.44, -0.29, 44.52], [-5.73, -2.34, 43.7], [-4.29, -0.58, 42.87], [-1.24, -1.53, 41.43], [-3.36, -0.43, 40.6], [-4.8, -2.21, 39.78], [-2.44, -0.29, 38.33], [-5.73, -2.34, 37.51], [-4.29, -0.58, 36.68], [-1.26, -1.54, 35.27], [-3.37, -0.43, 34.47], [-4.76, -2.22, 33.53], [-2.34, -0.26, 32.37], [-5.47, -2.29, 31.17], [-4.11, -0.26, 30.77]], "relaxed_positions_A": [[-5.07, -2.66, 7.19], [-6.76, -3.66, 6.66], [-6.76, -0.0, 8.48], [-5.07, -1.17, 8.5], [-5.07, -2.4, 10.2], [-6.76, -3.59, 10.19], [-6.76, -4.78, 11.88], [-5.07, -1.2, 11.88], [-5.07, -2.39, 13.57], [-6.76, -3.59, 13.57], [-6.76, -4.78, 15.26], [-5.07, -1.2, 15.26], [-5.07, -2.39, 16.95], [-6.76, -3.59, 16.95], [-6.76, 0.0, 18.64], [-5.07, -1.2, 18.64], [-5.07, -2.39, 20.33], [-6.76, -3.59, 20.33], [-6.76, -4.78, 22.02], [-5.07, -1.2, 22.02], [-5.07, -2.39, 23.71], [-6.76, -3.59, 23.71], [-6.78, -4.82, 25.37], [-5.08, -1.16, 25.37], [-5.11, -2.41, 26.96], [-6.8, -3.51, 27.0], [-6.71, -4.94, 28.35], [-5.25, -1.39, 28.7], [-5.07, 2.12, 7.19], [-6.76, 1.12, 6.66], [-6.76, 4.78, 8.48], [-8.45, -5.95, 8.5], [-5.07, 2.38, 10.2], [-6.76, 1.19, 10.19], [-6.76, 0.0, 11.88], [-5.07, 3.59, 11.88], [-5.07, 2.39, 13.57], [-6.76, 1.2, 13.57], [-6.76, 0.0, 15.26], [-5.07, 3.59, 15.26], [-5.07, 2.39, 16.95], [-6.76, 1.2, 16.95], [-6.76, 4.78, 18.64], [-5.07, 3.59, 18.64], [-5.07, 2.39, 20.33], [-6.76, 1.2, 20.33], [-6.76, 0.0, 22.02], [-5.07, 3.59, 22.02], [-5.07, 2.39, 23.71], [-6.76, 1.2, 23.71], [-6.77, 0.01, 25.41], [-5.08, 3.56, 25.37], [-5.05, 2.24, 26.98], [-6.78, 1.15, 27.17], [-6.73, 0.04, 29.0], [-8.36, -6.03, 28.5], [-1.69, -2.66, 7.19], [-3.38, -3.66, 6.66], [-3.38, -0.0, 8.48], [-1.69, -1.17, 8.5], [-1.69, -2.4, 10.2], [-3.38, -3.59, 10.19], [-3.38, -4.78, 11.88], [-1.69, -1.2, 11.88], [-1.69, -2.39, 13.57], [-3.38, -3.59, 13.57], [-3.38, -4.78, 15.26], [-1.69, -1.2, 15.26], [-1.69, -2.39, 16.95], [-3.38, -3.59, 16.95], [-3.38, 0.0, 18.64], [-1.69, -1.2, 18.64], [-1.69, -2.39, 20.33], [-3.38, -3.59, 20.33], [-3.38, -4.78, 22.02], [-1.69, -1.2, 22.02], [-1.69, -2.39, 23.71], [-3.38, -3.59, 23.71], [-3.38, -4.77, 25.39], [-1.66, -1.19, 25.42], [-1.63, -2.35, 27.13], [-3.37, -3.47, 27.0], [-3.42, -4.57, 28.64], [-1.57, -1.24, 28.95], [-5.07, -7.44, 7.19], [-3.38, 1.12, 6.66], [-6.76, -4.79, 8.48], [-5.07, -5.95, 8.5], [-5.07, -7.18, 10.2], [-3.38, 1.19, 10.19], [-3.38, 0.0, 11.88], [-5.07, -5.98, 11.88], [-5.07, -7.17, 13.57], [-3.38, 1.2, 13.57], [-3.38, 0.0, 15.26], [-5.07, -5.98, 15.26], [-5.07, -7.17, 16.95], [-3.38, 1.2, 16.95], [-6.76, -4.78, 18.64], [-5.07, -5.98, 18.64], [-5.07, -7.17, 20.33], [-3.38, 1.2, 20.33], [-3.38, 0.0, 22.02], [-5.07, -5.98, 22.02], [-5.07, -7.17, 23.71], [-3.38, 1.2, 23.71], [-3.35, -0.01, 25.42], [-5.07, -5.99, 25.44], [-5.08, -7.21, 27.16], [-3.36, 1.09, 27.18], [-3.44, -0.26, 28.81], [-5.04, -5.84, 28.82], [-8.45, -2.66, 7.19], [-3.38, -8.44, 6.66], [-3.38, -4.79, 8.48], [-8.45, -1.17, 8.5], [-8.45, -2.4, 10.2], [-3.38, -8.37, 10.19], [0.0, 0.0, 11.88], [-8.45, -1.2, 11.88], [-8.45, -2.39, 13.57], [-3.38, -8.37, 13.57], [0.0, 0.0, 15.26], [-8.45, -1.2, 15.26], [-8.45, -2.39, 16.95], [-3.38, -8.37, 16.95], [-3.38, -4.78, 18.64], [-8.45, -1.2, 18.64], [-8.45, -2.39, 20.33], [-3.38, -8.37, 20.33], [0.0, 0.0, 22.02], [-8.45, -1.2, 22.02], [-8.45, -2.39, 23.71], [-3.38, -8.37, 23.71], [-10.13, -4.77, 25.4], [-8.46, -1.17, 25.38], [-8.49, -2.32, 27.09], [-3.35, -8.34, 27.1], [-10.0, -4.82, 28.68], [-8.51, -1.0, 28.72], [-5.97, -5.29, 53.87], [-8.02, -4.23, 52.92], [-6.13, 3.55, 52.21], [-7.16, -4.12, 50.73], [-7.07, 3.41, 49.93], [-9.04, -4.37, 49.09], [-5.98, -5.33, 47.67], [-8.1, -4.24, 46.84], [-6.16, 3.55, 46.02], [-7.18, -4.1, 44.57], [-7.08, 3.41, 43.75], [-9.02, -4.38, 42.92], [-5.98, -5.33, 41.48], [-8.1, -4.24, 40.65], [-6.16, 3.55, 39.83], [-7.18, -4.1, 38.38], [-7.08, 3.41, 37.56], [-9.02, -4.38, 36.72], [-5.99, -5.33, 35.28], [-8.09, -4.25, 34.42], [-6.2, 3.53, 33.65], [-6.94, -4.07, 31.98], [-7.21, 3.38, 31.46], [-9.22, -4.31, 30.59], [-5.3, -8.15, 53.87], [-3.96, 2.46, 52.92], [-5.45, 0.68, 52.21], [-6.49, -6.98, 50.73], [-6.4, 0.54, 49.93], [-4.98, 2.32, 49.09], [-1.92, 1.36, 47.67], [-4.04, 2.46, 46.84], [-5.48, 0.68, 46.02], [-6.5, -6.97, 44.57], [-6.41, 0.54, 43.75], [-4.96, 2.31, 42.92], [-1.92, 1.36, 41.48], [-4.04, 2.46, 40.65], [-5.48, 0.68, 39.83], [-6.5, -6.97, 38.38], [-6.41, 0.54, 37.56], [-4.96, 2.31, 36.72], [-1.97, 1.38, 35.33], [-4.08, 2.46, 34.46], [-5.5, 0.69, 33.63], [-6.5, -6.93, 32.24], [-6.32, 0.58, 31.26], [-5.09, 2.49, 30.7], [-6.65, -2.42, 53.87], [-8.69, -1.37, 52.92], [-3.42, -7.93, 52.21], [-7.84, -1.25, 50.73], [-4.37, -8.06, 49.93], [-2.95, -6.28, 49.09], [-6.65, -2.47, 47.67], [-8.77, -1.37, 46.84], [-3.45, -7.93, 46.02], [-7.85, -1.23, 44.57], [-4.38, -8.06, 43.75], [-2.94, -6.3, 42.92], [-6.65, -2.47, 41.48], [-8.77, -1.37, 40.65], [-3.45, -7.93, 39.83], [-7.85, -1.23, 38.38], [-4.38, -8.06, 37.56], [-2.94, -6.3, 36.72], [-6.63, -2.47, 35.27], [-8.72, -1.38, 34.48], [-3.45, -7.95, 33.74], [-7.61, -1.25, 32.27], [-4.35, -8.12, 31.61], [-2.73, -6.42, 30.88], [-7.33, 0.45, 53.87], [-2.61, -3.28, 52.92], [-4.1, -5.06, 52.21], [-1.76, -3.16, 50.73], [-5.05, -5.2, 49.93], [-3.63, -3.42, 49.09], [-7.33, 0.4, 47.67], [-2.69, -3.28, 46.84], [-4.13, -5.06, 46.02], [-1.77, -3.15, 44.57], [-5.06, -5.19, 43.75], [-3.61, -3.43, 42.92], [-7.33, 0.4, 41.48], [-2.69, -3.28, 40.65], [-4.13, -5.06, 39.83], [-1.77, -3.15, 38.38], [-5.06, -5.19, 37.56], [-3.61, -3.43, 36.72], [-7.34, 0.43, 35.29], [-2.72, -3.31, 34.43], [-4.11, -5.1, 33.63], [-1.79, -3.28, 32.08], [-4.87, -5.51, 31.4], [-3.67, -3.55, 30.5], [-1.24, -1.46, 53.87], [-3.28, -0.41, 52.92], [-4.78, -2.19, 52.21], [-2.43, -0.29, 50.73], [-5.72, -2.33, 49.93], [-4.31, -0.55, 49.09], [-1.24, -1.51, 47.67], [-3.37, -0.41, 46.84], [-4.81, -2.19, 46.02], [-2.44, -0.28, 44.57], [-5.73, -2.32, 43.75], [-4.29, -0.56, 42.92], [-1.24, -1.51, 41.48], [-3.37, -0.41, 40.65], [-4.81, -2.19, 39.83], [-2.44, -0.28, 38.38], [-5.73, -2.32, 37.56], [-4.29, -0.56, 36.72], [-1.28, -1.53, 35.31], [-3.38, -0.42, 34.52], [-4.79, -2.19, 33.57], [-2.37, -0.28, 32.4], [-5.55, -2.1, 31.26], [-4.09, -0.2, 30.77]], "largest_force_eV_per_A": 0.066}, "run_times": ["structure search with the learned potential PET-MAD and D3 (260 atoms): 526 s on 16 vCPUs (AMD EPYC).", "r²SCAN+rVV10 potentials and edges of a bulk crystal in our DFT code, 2 runs (2 to 6 atoms): 4 to 9 s each on 16 vCPUs (AMD EPYC).", "HSE06 band edges of a bulk crystal in our DFT code, 2 runs (2 to 6 atoms): 8 s each on 16 vCPUs (AMD EPYC, Intel Xeon).", "r²SCAN+rVV10 relaxation of a slab in our DFT code, 3 runs (120 to 260 atoms): 115 to 2,343 s each on 16 vCPUs (AMD EPYC).", "r²SCAN+rVV10 single point of a slab in our DFT code, 3 runs (120 to 260 atoms): 62 to 717 s each on 16 vCPUs (AMD EPYC, Intel Xeon)."]}